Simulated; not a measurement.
{"formula": "FrGa3", "space_group": "I-4m2", "property": "effective masses", "method": {"name": "r²SCAN without spin–orbit coupling or phonons, as the bare bands' conductivity masses, averaged over each edge's carriers at 300 K", "program": "The DFT code and BoltzTraP2 26.3.1", "known_error": "In our tests against HSE06 with spin–orbit coupling, r²SCAN's mean masses were 8% off for the electrons of 12 semiconductors and 13% off for the holes of nine, which were mostly too light."}, "notes": ["A carrier's mass is the harmonic mean over directions.", "The distance to the next band is the least at one k-point, among the states within 0.1 eV of the edge.", "Coordinates of k are in the reciprocal axes of the conventional cell.", "The remaining notes are on the crystal's structure and ground state.", "Nearly all the compounds of Fr from which the hull is built are copies of like elements' compounds, so a missing competing phase is likelier than usual."], "caution": "The crystal's structure or ground state is in some doubt; see the notes after the results.", "values": {"electron_mass_mₑ": 0.14, "electron_masses_by_direction_mₑ": {"in the ab plane": 0.11, "along c": 0.34}, "electron_density_of_states_mass_mₑ": 0.37, "effective_density_of_conduction_states_at_300_K_per_cm3": 5.7e+18, "conduction_bottom_at": "near k = (0.39, 0.39, 1)", "distance_to_the_next_conduction_band_eV": 0.69, "hole_mass_mₑ": 0.26, "hole_masses_by_direction_mₑ": {"in the ab plane": 0.19, "along c": 0.77}, "hole_density_of_states_mass_mₑ": 1.2, "effective_density_of_valence_states_at_300_K_per_cm3": 3.4e+19, "valence_top_at": "near k = (0.36, 0.36, 0)", "distance_to_the_next_valence_band_eV": 0.42}, "structure": {"cell": {"a": 6.473, "c": 15.465}, "sites": [["Fr", "2a", 0, 0, 0], ["Fr", "4f", 0, 0.5, 0.1278], ["Ga", "2b", 0, 0, 0.5], ["Ga", "8i", 0.2101, 0, 0.2263], ["Ga", "8i", 0.3086, 0, 0.388]], "relaxed_in": "r²SCAN", "starting_structure": "a guess, made by putting other elements into another crystal's structure, with its cell estimated from like compounds, by learned potentials and a fit to DFT's volumes"}, "ground_state": {"method": "r²SCAN", "program": "dft", "energy_above_hull_meV_per_atom": 0, "magnetic_order": "none"}, "notes_on_the_results": {"notes": ["The remaining notes are on the crystal's structure and ground state.", "In r²SCAN, a gap as narrow as this crystal's is often half the real one, or less."]}, "run_times": {"this_property": ["r²SCAN single point with band energies, 2 runs (12 atoms, 75 k-points): 48 s (bands at 2 k-points) and 53 s (bands at 27 k-points) on 4 vCPUs (Intel Xeon).", "r²SCAN single point with band energies, 5 runs (12 atoms, 75 k-points): from 35 s (bands at 162 k-points) to 2.9 min (bands at 320 k-points) on 16 vCPUs, summing to 8.6 min.", "BoltzTraP2, band interpolation and Boltzmann transport (12 atoms, 4 bands, 656 irreducible k-points): 16 s on 4 vCPUs (AMD EPYC).", "Together these used 2.4 vCPU-hours."]}}